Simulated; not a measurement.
{"series": "Rh clusters on Al(111)", "what_changes": "the number of atoms", "about": "These values are gathered from the members' own records, and the series may have further members that aren't given here. A pair of members is compared in the methods that have both. The methods disagree on it if two put it in opposite orders, each by more than any stated margin, and it's otherwise too close to tell if one is within that margin. Signs are counted likewise. A percentage is null where the mean size is within the margin. Agreement between methods doesn't show that they're right.", "quantities": [{"quantity": "energy per atom over the bulk metal, in eV", "methods_and_checks": ["Slab DFT in our DFT code, on the lowest flat and heaped clusters that a search with learned potentials and DFT found. Each semilocal method relaxed those, and any hybrid's or VASP's values are single points. A positive binding is a gain. One that breaks or much stretches a bond of the slab counts as reacted, and is used only where no other was found, or where most clusters react. A cluster is heaped if an atom sits on top of others, or stands over 1.2 Å above one and clearly further from the slab, so an upright one counts. Any other is called flat, and can be tilted, puckered or even three-dimensional. Either may be a saddle. This method missed our own marks against measurements. In r²SCAN+rVV10, dimers' binding on metals had a median error of 47% (0.09 eV; always guessing the measured median gives 34%), too strong in 6 of 14, with the right sign in 10 of 11 changes over 0.1 eV. Lone atoms' binding, nearly all on metals, had a median error of 26% (0.53 eV; always guessing the measured median gives 15%), too strong in 21 of 26, with the right sign in 48 of 62 changes over 0.1 eV. Whether the flat cluster of six is the lower gave the observed wetting in 50 of 59 pairs, and wrongly said 'wets' in 9 and 'does not wet' in 0, while guessing that metals alone are wetted gets 50. No nitride, silica or passivated face was among these. The search can miss a form's lowest cluster, and the slab, its mesh or a sheet's cell can be too small. A search of twice the effort from another seed, on 25 random pairs whose surface mostly stays intact, ended over 0.1 eV lower for 8 of 129 structures and as much higher for 1 (by at most 1.2 eV, or 11% of that one's binding against free atoms). It found 6 forms that the first hadn't, and missed 3. With a denser mesh (and a metal one layer thicker) or a wider sheet, the binding per atom of 12 clusters of four against free atoms moved by at most 0.09 eV (2%). Heaped less flat moved by at most 0.11 eV (10% of its mean size), but for one case whose new search missed the lowest heap, by 2.0 eV."], "members": [{"member": "2 atoms", "note": "The surface reacts, and a lower structure may well have been missed.", "r²SCAN+rVV10": -1.35, "RPBE": -1.42, "PBEsol": -1.32}, {"member": "3 atoms", "note": "The surface reacts, and a lower structure may well have been missed.", "r²SCAN+rVV10": -1.65, "RPBE": -1.65, "PBEsol": -1.58}], "agreement": {"margin": 0.04, "all methods": {"on_each_member's_sign": {"agree": 2, "disagree": 0}, "on_each_pair's_order": {"agree": 1, "disagree": 0}}, "RPBE against r²SCAN+rVV10": {"on_each_member's_sign": {"agree": 2, "disagree": 0}, "on_each_pair's_order": {"agree": 1, "disagree": 0}, "mean_difference": -0.035, "mean_absolute_difference_as_percent_of_the_mean_size": 2.3, "mean_absolute_difference_in_changes_between_members_as_percent_of_their_mean_size": 23.3}, "PBEsol against r²SCAN+rVV10": {"on_each_member's_sign": {"agree": 2, "disagree": 0}, "on_each_pair's_order": {"agree": 1, "disagree": 0}, "mean_difference": 0.05, "mean_absolute_difference_as_percent_of_the_mean_size": 3.3, "mean_absolute_difference_in_changes_between_members_as_percent_of_their_mean_size": 13.3}}}]}